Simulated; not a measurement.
{"series": "Reactions of MoCl4 in the gas: insertion at Mo–Cl", "what_changes": "the other molecule", "about": "These values are gathered from the members' own records, and the series may have further members that aren't given here. A pair of members is compared in the methods that have both. The methods disagree on it if two put it in opposite orders, each by more than any stated margin, and it's otherwise too close to tell if one is within that margin. Signs are counted likewise. A percentage is null where the mean size is within the margin. Agreement between methods doesn't show that they're right.", "quantities": [{"quantity": "the reaction's enthalpy at 298 K, in kJ/mol", "methods_and_checks": ["Single points in def2-TZVPD in PySCF, on ωB97X-D3(BJ) structures (or in a few cases ωB97X-V's) that the learned potential OrbMol-v2 proposed, with harmonic thermal terms. Each is one reaction of free molecules in the gas, which was listed by rule, and the pair may react faster in another way. Against measurements on small molecules, ωB97M-V missed three of our five marks. Its reaction enthalpies are off by 7 kJ/mol on average (8%) in 27 cases with no transition metal, which passed, and by 20 (24%) in 14 with one, which missed. Its 16 rates of abstraction are off threefold on average, which passed. Its 12 other rates are off twentyfold, and their changes between like cases by 106%, which missed. The worst are its only two of transition metals: Ti(NMe2)4 with NH3 is ten million times too slow, for no known reason, and Fe(CO)4 with H2, which changes spin, 20,000 times too fast. Its 20 activation energies are off by 7 kJ/mol (42%), which missed. In that order CCSD(T), which lacks that Ti case, is off by 6%, 16%, elevenfold, eightfold and 21%. Four more cases have no calculated rate. Nearly all the rates are of silanes and germanes, and none is of Mo, W, Ru, Rh or Ir, nor of an exchange between centres, a silylation, an addition to an oxo or a transfer of O."], "members": [{"member": "MoCl4 + SiCl2 → Mo(SiCl3)Cl3 (MoCl4 as a triplet) (Mo(SiCl3)Cl3 as a triplet)", "note": "Its own record has doubts.", "ωB97M-V": -157.5, "PW6B95-D3(BJ)": -157.7, "PBE0-D3(BJ)": -173.5, "r²SCAN-D4": -168.6}, {"member": "MoCl4 + SiF2 → Mo(SiClF2)Cl3 (MoCl4 as a triplet) (Mo(SiClF2)Cl3 as a triplet)", "note": "Its own record has doubts.", "ωB97M-V": -145.9, "PW6B95-D3(BJ)": -147.5, "PBE0-D3(BJ)": -163.0, "r²SCAN-D4": -165.6}, {"member": "MoCl4 + SiH2 → Mo(SiH2Cl)Cl3 (MoCl4 as a triplet) (Mo(SiH2Cl)Cl3 as a triplet)", "note": "Its own record has doubts.", "ωB97M-V": -238.5, "PW6B95-D3(BJ)": -242.3, "PBE0-D3(BJ)": -254.7, "r²SCAN-D4": -252.9}, {"member": "MoCl4 + SiHCl → Mo(SiHCl2)Cl3 (MoCl4 as a triplet) (Mo(SiHCl2)Cl3 as a triplet)", "note": "Its own record has doubts.", "ωB97M-V": -205.1, "PW6B95-D3(BJ)": -206.7, "PBE0-D3(BJ)": -220.9, "r²SCAN-D4": -218.2}], "agreement": {"margin": 4.0, "all methods": {"on_each_member's_sign": {"agree": 4, "disagree": 0}, "on_each_pair's_order": {"agree": 5, "disagree": 0, "too_close_to_tell": 1}}, "PW6B95-D3(BJ) against ωB97M-V": {"on_each_member's_sign": {"agree": 4, "disagree": 0}, "on_each_pair's_order": {"agree": 6, "disagree": 0}, "mean_difference": -1.8, "mean_absolute_difference_as_percent_of_the_mean_size": 1.0, "mean_absolute_difference_in_changes_between_members_as_percent_of_their_mean_size": 3.3}, "PBE0-D3(BJ) against ωB97M-V": {"on_each_member's_sign": {"agree": 4, "disagree": 0}, "on_each_pair's_order": {"agree": 6, "disagree": 0}, "mean_difference": -16.3, "mean_absolute_difference_as_percent_of_the_mean_size": 8.7, "mean_absolute_difference_in_changes_between_members_as_percent_of_their_mean_size": 1.3}, "r²SCAN-D4 against ωB97M-V": {"on_each_member's_sign": {"agree": 4, "disagree": 0}, "on_each_pair's_order": {"agree": 5, "disagree": 0, "too_close_to_tell": 1}, "mean_difference": -14.6, "mean_absolute_difference_as_percent_of_the_mean_size": 7.8, "mean_absolute_difference_in_changes_between_members_as_percent_of_their_mean_size": 8.3}}}]}